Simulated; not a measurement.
{"material": "C2/m In₂Ge₂O₇(010) on P4₂/nmc HfO₂(001)", "family": "junctions of semiconductors and insulators", "design": {"substrate": "HfO2 P4_2/nmc", "film": "In2Ge2O7", "fit": 1}, "method": "One abrupt interface between two stoichiometric slabs in vacuum, at 0 K, with the film strained to the substrate. Indices are on the axes of each space group's standard setting. Each crystal was relaxed beforehand in r²SCAN+rVV10 in VASP. The learned potential PET-MAD ranked its faces and endings, and with D3 chose the arrangement, and but for magnetic metals and some other magnets set the film's thinning and inner displacements and each slab's far face, which DFT holds as they are. r²SCAN+rVV10 in our DFT code (PAW, 480 eV, dipole correction) relaxed up to 6 Å on each side of the interface, and the same atoms of each slab alone, for up to three pairs of endings. The values are those of the pair with the highest work of separation less the cost of its two cuts, which is the potential's less what the bare slabs gain in DFT. Band edges are those of the unstrained bulk crystals in HSE06, plus any spin–orbit shift from r²SCAN in VASP, lined up by the atoms' potentials in each slab's middle, and followed to the interface along any field there.", "check_against_measurements": {"summary": "The valence offsets were compared with published measurements on 103 pairs, whatever face was measured, and the conduction offsets on 40, many of them derived from measured gaps. They were 0.91 and 0.93 eV off (root mean square). Half of the valence offsets were within 0.38 eV, but 19 missed by over 1 eV, and the worst by 3.9 eV. Sorted afterwards, those with a face that is said to be made neutral by a partly filled plane, or with a warning of a field, did no better than predicting no change, and those with a gap of over 6 eV were about 1.2 eV off. The work and the dipole are unchecked. About a fifth of the library was added after this comparison: most of its magnets, ordered alloys and semimetals, every crystal of over 24 atoms, and those with Pr, Nd or a noble gas.", "properties": {"valence offset": {"bar": "missed, with a mean error in a change of 0.92 eV, against a bar of 0.35 and 1.76 for predicting no change", "least_change_taken_as_resolved": "0.95 eV"}, "conduction offset": {"bar": "missed, with a mean error in a change of 0.70 eV, against a bar of 0.35 and 1.42 for predicting no change", "least_change_taken_as_resolved": "0.95 eV"}}}, "warnings": ["Nothing tests how far the two crystals would react in time, or whether this interface could be grown. Other faces, endings or oxygen contents can give very different values."], "substrate": {"formula": "HfO2", "space_group": "P4_2/nmc", "lattice_lengths_A": [3.564, 3.564, 5.152], "face": "(001)", "cells_in_the_ending": 1, "outer_planes_before_relaxing": "O, Hf at 1.0 Å, O at 2.1 Å, O at 2.6 Å", "on_the_relaxed_bare_face": "each element's outermost atom lies at a depth of 0.0 Å for O and 0.9 Å for Hf", "hse06_gap_eV": 6.3, "r2scan_rvv10_gap_without_spin_orbit_coupling_eV": 5.16, "spin_orbit_coupling_included": true, "bare_ionisation_energy_eV": 9.07, "bare_electron_affinity_eV": 2.77}, "film": {"formula": "In2Ge2O7", "space_group": "C2/m", "lattice_lengths_A": [6.693, 8.808, 4.938], "face": "(010)", "cells_in_the_ending": 1, "outer_planes_before_relaxing": "InO₂, Ge₂O₃ at 1.7 Å", "on_the_relaxed_bare_face": "each element's outermost atom lies at a depth of 0.0 Å for O, 0.2 Å for In and 1.5 Å for Ge", "note": "The lattice lengths are the unstrained crystal's, and the bare levels the strained film's.", "hse06_gap_eV": 3.88, "r2scan_rvv10_gap_without_spin_orbit_coupling_eV": 2.72, "spin_orbit_coupling_included": true, "bare_ionisation_energy_eV": 8.24, "bare_electron_affinity_eV": 4.37}, "fit": "2 cells of In₂Ge₂O₇(010) on 5 of HfO₂(001), with [001] along [110], in 63.5 Å² and 215 atoms; the film is strained by +2.5% and −4.0% in the plane and +1.3% along its normal", "values": {"valence_offset_eV": 0.15, "conduction_offset_eV": -2.28, "work_of_separation_J_per_m2": 1.73, "shortest_distance_across_A": 2.07, "interface_dipole_eV": -0.68, "alignment": "straddling (type I), with the lower conduction edge in In₂Ge₂O₇ and the higher valence edge in In₂Ge₂O₇"}, "standard_errors": {}, "definitions": {"valence_offset_eV": "The film's valence edge less the substrate's.", "conduction_offset_eV": "The film's conduction edge less the substrate's.", "work_of_separation_J_per_m2": "The energy to part the interface into two relaxed slabs, with the film still strained.", "shortest_distance_across_A": "The shortest distance between an atom of the substrate and one of the film.", "interface_dipole_eV": "How far joining raises the film's levels against the substrate's, from where a common vacuum level puts them."}, "search": ["the learned potential PET-MAD, with D3's dispersion, relaxed 32 placings, and has a work of separation of 1.64 J/m² for this one", "HfO₂ ends, before relaxing and in one cell of its face, in O, Hf at 1.0 Å, O at 2.1 Å, O at 2.6 Å", "In₂Ge₂O₇ ends, before relaxing and in one cell of its face, in InO₂, Ge₂O₃ at 1.7 Å"], "other_endings": [], "bonding": "shortest distance across 2.07 Å (In–O, the film's atom first); contacts within 1.17 times their covalent radii and 0.7 Å of both atoms' shortest: In–O 6.3 per nm² at 2.07–2.15 Å, O–Hf 7.9 per nm² at 2.23–2.76 Å", "structure": {"cell_A": [[3.564, 3.564, 0.0], [-10.693, 7.128, 0.0], [0.0, 0.0, 53.76]], "symbols": "O Hf O O Hf O O Hf O O Hf O O Hf O O Hf O O Hf O O Hf O O Hf O O Hf O O Hf O O Hf O O Hf O O Hf O O Hf O O Hf O O Hf O O Hf O O Hf O O Hf O O Hf O O Hf O O Hf O O Hf O O Hf O O Hf O O Hf O O Hf O O Hf O O Hf O O Hf O O Hf O O Hf O O Hf O O Hf O In O O Ge Ge O O O O O In In O O Ge Ge O O O O O In In O O Ge Ge O O O O O In In O O Ge Ge O O O O O In In O O Ge Ge O O O O O In In O O Ge Ge O O O O O In In O O Ge Ge O O O O O In In O O Ge Ge O O O O O In In O O Ge Ge O O O O O In In O O Ge Ge O O O O O In", "substrate_atoms": 105, "positions_from_the_learned_potential_A": [[-5.37, 7.14, 7.01], [-5.37, 8.92, 7.95], [-7.15, 8.92, 8.88], [-5.37, 7.14, 9.62], [-7.15, 7.13, 10.59], [-7.13, 8.91, 11.59], [-5.34, 7.13, 12.18], [-5.35, 8.91, 13.2], [-7.13, 8.91, 14.24], [-5.35, 7.13, 14.74], [-7.13, 7.13, 15.77], [-7.13, 8.91, 16.81], [-5.35, 7.13, 17.31], [-5.35, 8.91, 18.35], [-7.14, 8.79, 19.37], [-5.25, 7.28, 20.03], [-7.13, 7.17, 20.89], [-7.61, 8.76, 21.97], [-5.11, 7.47, 22.9], [-5.39, 8.95, 24.28], [-7.47, 8.88, 24.62], [-1.81, 3.57, 7.01], [-1.8, 5.35, 7.95], [-3.59, 5.36, 8.88], [-1.8, 3.57, 9.62], [-3.59, 3.56, 10.59], [-3.57, 5.35, 11.59], [-1.78, 3.56, 12.18], [-1.78, 5.35, 13.2], [-3.56, 5.35, 14.24], [-1.78, 3.56, 14.74], [-3.56, 3.56, 15.77], [-3.56, 5.35, 16.81], [-1.78, 3.56, 17.31], [-1.78, 5.35, 18.35], [-3.59, 5.28, 19.36], [-1.87, 3.46, 19.93], [-3.58, 3.79, 20.97], [-3.45, 5.58, 21.94], [-1.78, 3.63, 22.55], [-1.56, 5.47, 23.38], [-3.18, 5.85, 24.44], [-1.81, 7.14, 7.01], [-5.37, 5.35, 7.95], [-7.15, 5.36, 8.88], [-1.8, 7.14, 9.62], [-3.59, 7.13, 10.59], [-7.13, 5.35, 11.59], [-5.34, 3.56, 12.18], [-5.35, 5.35, 13.2], [-7.13, 5.35, 14.24], [-5.35, 3.56, 14.74], [-3.56, 7.13, 15.77], [-7.13, 5.35, 16.81], [-5.35, 3.56, 17.31], [-5.35, 5.35, 18.35], [-7.09, 5.46, 19.39], [-1.81, 7.12, 19.96], [-3.51, 7.4, 21.08], [-6.68, 5.58, 21.98], [-5.07, 3.78, 22.64], [-5.09, 5.58, 23.67], [-6.9, 5.42, 24.59], [-8.94, 7.14, 7.01], [1.76, 1.79, 7.95], [-0.02, 1.79, 8.88], [-8.93, 7.14, 9.62], [3.54, 3.56, 10.59], [-0.0, 1.78, 11.59], [-8.91, 7.13, 12.18], [1.78, 1.78, 13.2], [0.0, 1.78, 14.24], [-8.91, 7.13, 14.74], [0.0, 0.0, 15.77], [0.0, 1.78, 16.81], [-8.91, 7.13, 17.31], [1.78, 1.78, 18.35], [0.03, 1.89, 19.34], [-8.99, 7.01, 20.02], [-7.17, 10.51, 21.09], [-0.14, 1.66, 21.9], [-9.2, 6.87, 22.91], [1.45, 1.69, 23.6], [-0.4, 1.23, 24.41], [1.76, 3.57, 7.01], [-1.8, 1.79, 7.95], [-0.02, 5.36, 8.88], [1.76, 3.57, 9.62], [-0.02, 3.56, 10.59], [-0.0, 5.35, 11.59], [1.78, 3.56, 12.18], [-1.78, 1.78, 13.2], [0.0, 5.35, 14.24], [1.78, 3.56, 14.74], [0.0, 3.56, 15.77], [0.0, 5.35, 16.81], [1.78, 3.56, 17.31], [-1.78, 1.78, 18.35], [-0.03, 5.12, 19.3], [1.87, 3.55, 19.94], [-0.0, 3.51, 20.85], [-0.02, 5.42, 21.78], [1.44, 3.46, 22.56], [-1.97, 1.76, 23.32], [0.04, 5.46, 24.46], [2.55, 3.64, 46.52], [-9.72, 7.22, 46.75], [0.55, 3.62, 46.71], [-0.31, 3.18, 45.23], [-8.9, 7.65, 45.24], [-7.31, 7.02, 45.62], [-0.45, 1.42, 44.96], [-8.46, 9.35, 44.98], [0.38, 3.88, 43.76], [-9.49, 6.94, 43.72], [2.58, 3.61, 43.37], [-5.45, 8.96, 42.37], [-1.54, 1.64, 42.12], [-7.59, 9.16, 42.1], [-8.27, 8.44, 40.65], [-0.87, 2.35, 40.65], [0.77, 1.79, 40.64], [-8.46, 6.68, 40.65], [-0.61, 4.1, 40.65], [-7.6, 9.13, 39.18], [-1.52, 1.66, 39.17], [-5.45, 8.96, 38.94], [2.57, 3.61, 37.9], [-9.54, 7.0, 37.68], [0.42, 3.79, 37.66], [-0.26, 3.09, 36.19], [-8.88, 7.69, 36.19], [-7.25, 7.14, 36.18], [-0.44, 1.34, 36.19], [2.06, 2.32, 36.19], [0.42, 3.79, 34.72], [-9.54, 7.0, 34.7], [2.57, 3.61, 34.48], [-5.45, 8.96, 33.44], [-1.52, 1.66, 33.22], [-7.6, 9.13, 33.2], [-8.27, 8.44, 31.73], [-0.87, 2.35, 31.73], [0.77, 1.79, 31.72], [-8.46, 6.68, 31.73], [-0.61, 4.1, 31.73], [-7.6, 9.17, 30.29], [-1.56, 1.65, 30.25], [-5.45, 8.9, 30.03], [2.53, 3.62, 29.03], [-9.54, 6.91, 28.75], [0.31, 3.93, 28.44], [-0.16, 3.04, 26.95], [-8.66, 7.63, 27.43], [-1.78, 3.68, 26.43], [-0.6, 1.36, 27.36], [1.93, 2.26, 27.5], [0.82, 3.14, 25.44], [-9.19, 6.87, 25.92], [2.87, 3.39, 25.92], [-2.8, 7.21, 46.52], [-4.37, 3.65, 46.75], [-4.79, 7.18, 46.71], [-5.65, 6.74, 45.23], [-3.56, 4.09, 45.24], [-1.97, 3.46, 45.62], [-5.8, 4.99, 44.96], [-3.12, 5.78, 44.98], [-4.97, 7.44, 43.76], [-4.15, 3.38, 43.72], [-2.77, 7.17, 43.37], [-0.1, 5.4, 42.37], [-6.88, 5.2, 42.12], [-2.24, 5.59, 42.1], [-2.93, 4.88, 40.65], [-6.21, 5.91, 40.65], [-4.58, 5.36, 40.64], [-3.12, 3.12, 40.65], [-5.96, 7.66, 40.65], [-2.25, 5.57, 39.18], [-6.87, 5.22, 39.17], [-0.1, 5.39, 38.94], [-2.78, 7.17, 37.9], [-4.2, 3.44, 37.68], [-4.93, 7.35, 37.66], [-5.6, 6.66, 36.19], [-3.54, 4.13, 36.19], [-1.9, 3.58, 36.18], [-5.79, 4.9, 36.19], [-3.28, 5.88, 36.19], [-4.93, 7.35, 34.72], [-4.2, 3.44, 34.7], [-2.78, 7.17, 34.48], [-0.1, 5.39, 33.44], [-6.87, 5.22, 33.22], [-2.25, 5.57, 33.2], [-2.93, 4.88, 31.73], [-6.21, 5.91, 31.73], [-4.58, 5.36, 31.72], [-3.12, 3.12, 31.73], [-5.96, 7.66, 31.73], [-2.2, 5.57, 30.26], [-6.86, 5.21, 30.28], [-0.1, 5.38, 29.94], [-2.69, 7.18, 29.05], [-4.11, 3.31, 28.4], [-4.82, 7.24, 28.89], [-5.59, 6.67, 27.42], [-3.41, 4.09, 26.94], [-6.98, 7.67, 27.73], [-6.26, 5.07, 27.51], [-3.38, 5.82, 27.39], [-5.14, 7.27, 25.78], [-4.54, 4.07, 25.58], [-2.99, 7.31, 25.9]], "relaxed_positions_A": [[-5.37, 7.14, 7.01], [-5.37, 8.92, 7.95], [-7.15, 8.92, 8.88], [-5.37, 7.14, 9.62], [-7.15, 7.13, 10.59], [-7.13, 8.91, 11.59], [-5.34, 7.13, 12.18], [-5.35, 8.91, 13.2], [-7.13, 8.91, 14.24], [-5.35, 7.13, 14.74], [-7.13, 7.13, 15.77], [-7.13, 8.91, 16.81], [-5.35, 7.13, 17.31], [-5.35, 8.91, 18.35], [-7.15, 8.79, 19.38], [-5.24, 7.28, 20.03], [-7.13, 7.16, 20.86], [-7.62, 8.73, 21.97], [-5.08, 7.48, 22.91], [-5.39, 8.94, 24.28], [-7.47, 8.86, 24.62], [-1.81, 3.57, 7.01], [-1.8, 5.35, 7.95], [-3.59, 5.36, 8.88], [-1.8, 3.57, 9.62], [-3.59, 3.56, 10.59], [-3.57, 5.35, 11.59], [-1.78, 3.56, 12.18], [-1.78, 5.35, 13.2], [-3.56, 5.35, 14.24], [-1.78, 3.56, 14.74], [-3.56, 3.56, 15.77], [-3.56, 5.35, 16.81], [-1.78, 3.56, 17.31], [-1.78, 5.35, 18.35], [-3.59, 5.25, 19.35], [-1.85, 3.48, 19.93], [-3.58, 3.77, 20.95], [-3.45, 5.57, 21.93], [-1.78, 3.62, 22.54], [-1.58, 5.46, 23.36], [-3.18, 5.86, 24.43], [-1.81, 7.14, 7.01], [-5.37, 5.35, 7.95], [-7.15, 5.36, 8.88], [-1.8, 7.14, 9.62], [-3.59, 7.13, 10.59], [-7.13, 5.35, 11.59], [-5.34, 3.56, 12.18], [-5.35, 5.35, 13.2], [-7.13, 5.35, 14.24], [-5.35, 3.56, 14.74], [-3.56, 7.13, 15.77], [-7.13, 5.35, 16.81], [-5.35, 3.56, 17.31], [-5.35, 5.35, 18.35], [-7.1, 5.47, 19.39], [-1.83, 7.12, 19.95], [-3.51, 7.41, 21.1], [-6.66, 5.59, 21.97], [-5.08, 3.78, 22.62], [-5.09, 5.57, 23.65], [-6.89, 5.42, 24.59], [-8.94, 7.14, 7.01], [1.76, 1.79, 7.95], [-0.02, 1.79, 8.88], [-8.93, 7.14, 9.62], [3.54, 3.56, 10.59], [-0.0, 1.78, 11.59], [-8.91, 7.13, 12.18], [1.78, 1.78, 13.2], [0.0, 1.78, 14.24], [-8.91, 7.13, 14.74], [0.0, 0.0, 15.77], [0.0, 1.78, 16.81], [-8.91, 7.13, 17.31], [1.78, 1.78, 18.35], [0.03, 1.91, 19.34], [-9.01, 7.0, 20.03], [-7.18, 10.49, 21.11], [-0.13, 1.65, 21.9], [-9.23, 6.85, 22.93], [1.45, 1.67, 23.59], [-0.41, 1.24, 24.41], [1.76, 3.57, 7.01], [-1.8, 1.79, 7.95], [-0.02, 5.36, 8.88], [1.76, 3.57, 9.62], [-0.02, 3.56, 10.59], [-0.0, 5.35, 11.59], [1.78, 3.56, 12.18], [-1.78, 1.78, 13.2], [0.0, 5.35, 14.24], [1.78, 3.56, 14.74], [0.0, 3.56, 15.77], [0.0, 5.35, 16.81], [1.78, 3.56, 17.31], [-1.78, 1.78, 18.35], [-0.02, 5.16, 19.31], [1.87, 3.56, 19.93], [0.0, 3.5, 20.85], [-0.02, 5.4, 21.79], [1.47, 3.45, 22.55], [-1.98, 1.75, 23.32], [0.02, 5.45, 24.45], [2.55, 3.64, 46.52], [-9.72, 7.21, 46.75], [0.55, 3.62, 46.7], [-0.31, 3.17, 45.23], [-8.9, 7.65, 45.23], [-7.32, 7.02, 45.62], [-0.45, 1.42, 44.95], [-8.46, 9.35, 44.97], [0.38, 3.88, 43.76], [-9.5, 6.94, 43.72], [2.58, 3.61, 43.36], [-5.45, 8.96, 42.36], [-1.54, 1.63, 42.11], [-7.59, 9.15, 42.09], [-8.28, 8.44, 40.64], [-0.87, 2.35, 40.64], [0.77, 1.79, 40.64], [-8.46, 6.68, 40.64], [-0.61, 4.1, 40.64], [-7.6, 9.13, 39.17], [-1.52, 1.65, 39.16], [-5.45, 8.95, 38.94], [2.57, 3.61, 37.89], [-9.54, 7.0, 37.67], [0.42, 3.78, 37.66], [-0.26, 3.09, 36.18], [-8.89, 7.69, 36.18], [-7.25, 7.14, 36.18], [-0.44, 1.33, 36.18], [2.06, 2.31, 36.18], [0.42, 3.78, 34.71], [-9.54, 7.0, 34.7], [2.57, 3.61, 34.48], [-5.45, 8.95, 33.43], [-1.52, 1.65, 33.21], [-7.6, 9.13, 33.2], [-8.28, 8.44, 31.72], [-0.87, 2.35, 31.72], [0.77, 1.79, 31.72], [-8.46, 6.68, 31.72], [-0.61, 4.1, 31.72], [-7.6, 9.19, 30.3], [-1.56, 1.65, 30.25], [-5.46, 8.89, 30.02], [2.54, 3.63, 29.03], [-9.54, 6.92, 28.76], [0.3, 3.94, 28.43], [-0.16, 3.05, 26.94], [-8.67, 7.65, 27.43], [-1.79, 3.64, 26.42], [-0.57, 1.36, 27.36], [1.94, 2.27, 27.5], [0.82, 3.16, 25.44], [-9.18, 6.87, 25.93], [2.87, 3.4, 25.91], [-2.8, 7.2, 46.52], [-4.37, 3.65, 46.75], [-4.79, 7.18, 46.7], [-5.66, 6.74, 45.23], [-3.56, 4.08, 45.23], [-1.97, 3.46, 45.62], [-5.8, 4.99, 44.95], [-3.12, 5.78, 44.97], [-4.97, 7.44, 43.76], [-4.15, 3.37, 43.72], [-2.77, 7.17, 43.36], [-0.11, 5.39, 42.36], [-6.88, 5.2, 42.11], [-2.24, 5.59, 42.09], [-2.93, 4.87, 40.64], [-6.21, 5.91, 40.64], [-4.58, 5.36, 40.64], [-3.12, 3.12, 40.64], [-5.96, 7.66, 40.64], [-2.25, 5.56, 39.17], [-6.87, 5.22, 39.16], [-0.1, 5.39, 38.94], [-2.78, 7.17, 37.89], [-4.2, 3.44, 37.67], [-4.93, 7.35, 37.66], [-5.6, 6.66, 36.18], [-3.54, 4.13, 36.18], [-1.91, 3.57, 36.18], [-5.79, 4.9, 36.18], [-3.28, 5.88, 36.18], [-4.93, 7.35, 34.71], [-4.2, 3.44, 34.7], [-2.78, 7.17, 34.48], [-0.11, 5.39, 33.43], [-6.87, 5.22, 33.21], [-2.25, 5.57, 33.2], [-2.93, 4.87, 31.72], [-6.21, 5.91, 31.72], [-4.58, 5.36, 31.72], [-3.12, 3.12, 31.72], [-5.96, 7.66, 31.72], [-2.2, 5.58, 30.27], [-6.86, 5.2, 30.28], [-0.1, 5.39, 29.92], [-2.68, 7.17, 29.04], [-4.09, 3.33, 28.41], [-4.81, 7.22, 28.89], [-5.62, 6.68, 27.42], [-3.4, 4.1, 26.94], [-6.99, 7.68, 27.78], [-6.26, 5.07, 27.51], [-3.31, 5.82, 27.39], [-5.15, 7.28, 25.81], [-4.53, 4.07, 25.58], [-2.98, 7.31, 25.89]], "largest_force_eV_per_A": 0.078}, "run_times": ["structure search with the learned potential PET-MAD and D3 (215 atoms): 1,021 s on 16 vCPUs (AMD EPYC).", "r²SCAN+rVV10 potentials and edges of a bulk crystal in our DFT code, 2 runs (6 to 11 atoms): 4 to 6 s each on 16 vCPUs (AMD EPYC).", "HSE06 band edges of a bulk crystal in our DFT code, 2 runs (6 to 11 atoms): 7 to 14 s each on 16 vCPUs (AMD EPYC, Intel Xeon).", "r²SCAN+rVV10 relaxation of a slab in our DFT code, 3 runs (105 to 215 atoms): 140 to 1,219 s each on 16 vCPUs (AMD EPYC).", "r²SCAN+rVV10 single point of a slab in our DFT code, 3 runs (105 to 215 atoms): 80 to 294 s each on 16 vCPUs (AMD EPYC, Intel Xeon)."]}